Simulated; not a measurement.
{"material": "P6₃/mmc MoSe₂(0001) on R-3m MgAl₂Se₄(0001)", "family": "junctions of semiconductors and insulators", "design": {"substrate": "MgAl2Se4", "film": "MoSe2", "fit": 1}, "method": "One abrupt interface between two stoichiometric slabs in vacuum, at 0 K, with the film strained to the substrate. Indices are on the axes of each space group's standard setting. Each crystal was relaxed beforehand in r²SCAN+rVV10 in VASP. The learned potential PET-MAD ranked its faces and endings, and with D3 chose the arrangement, and but for magnetic metals and some other magnets set the film's thinning and inner displacements and each slab's far face, which DFT holds as they are. r²SCAN+rVV10 in our DFT code (PAW, 480 eV, dipole correction) relaxed up to 6 Å on each side of the interface, and the same atoms of each slab alone, for up to three pairs of endings. The values are those of the pair with the highest work of separation less the cost of its two cuts, which is the potential's less what the bare slabs gain in DFT. Band edges are those of the unstrained bulk crystals in HSE06, plus any spin–orbit shift from r²SCAN in VASP, lined up by the atoms' potentials in each slab's middle, and followed to the interface along any field there.", "check_against_measurements": {"summary": "The valence offsets were compared with published measurements on 103 pairs, whatever face was measured, and the conduction offsets on 40, many of them derived from measured gaps. They were 0.91 and 0.93 eV off (root mean square). Half of the valence offsets were within 0.38 eV, but 19 missed by over 1 eV, and the worst by 3.9 eV. Sorted afterwards, those with a face that is said to be made neutral by a partly filled plane, or with a warning of a field, did no better than predicting no change, and those with a gap of over 6 eV were about 1.2 eV off. The work and the dipole are unchecked. About a fifth of the library was added after this comparison: most of its magnets, ordered alloys and semimetals, every crystal of over 24 atoms, and those with Pr, Nd or a noble gas.", "properties": {"valence offset": {"bar": "missed, with a mean error in a change of 0.92 eV, against a bar of 0.35 and 1.76 for predicting no change", "least_change_taken_as_resolved": "0.95 eV"}, "conduction offset": {"bar": "missed, with a mean error in a change of 0.70 eV, against a bar of 0.35 and 1.42 for predicting no change", "least_change_taken_as_resolved": "0.95 eV"}}}, "known_limit": "Our DFT code often warns that a k-mesh, which is shifted off Γ, lacks the crystal's symmetry. For 107 bulk crystals with that warning, the HSE06 gaps were within 0.1 eV of VASP's. Its effect on the slabs is untested.", "warnings": ["Nothing tests how far the two crystals would react in time, or whether this interface could be grown. Other faces, endings or oxygen contents can give very different values."], "substrate": {"formula": "MgAl2Se4", "space_group": "R-3m", "lattice_lengths_A": [3.874, 3.874, 38.571], "face": "(0001)", "cells_in_the_ending": 1, "outer_planes_before_relaxing": "Se, Al at 1.1 Å", "on_the_relaxed_bare_face": "each element's outermost atom lies at a depth of 0.0 Å for Se, 1.1 Å for Al and 4.8 Å for Mg", "hse06_gap_eV": 1.96, "r2scan_rvv10_gap_without_spin_orbit_coupling_eV": 1.75, "spin_orbit_coupling_included": true, "bare_ionisation_energy_eV": 5.38, "bare_electron_affinity_eV": 3.42}, "film": {"formula": "MoSe2", "space_group": "P6_3/mmc", "lattice_lengths_A": [3.31, 3.31, 13.126], "face": "(0001)", "cells_in_the_ending": 1, "outer_planes_before_relaxing": "Se, Mo at 1.7 Å", "on_the_relaxed_bare_face": "each element's outermost atom lies at a depth of 0.0 Å for Se and 1.6 Å for Mo", "note": "The lattice lengths are the unstrained crystal's, and the bare levels the strained film's.", "hse06_gap_eV": 1.4, "r2scan_rvv10_gap_without_spin_orbit_coupling_eV": 1.0, "spin_orbit_coupling_included": true, "bare_ionisation_energy_eV": 5.46, "bare_electron_affinity_eV": 4.05}, "fit": "4 cells of MoSe₂(0001) on 3 of MgAl₂Se₄(0001), with [2-1-10] along [10-10], in 39.0 Å² and 90 atoms; the film is strained by +1.4% and +1.4% in the plane and −0.5% along its normal", "values": {"valence_offset_eV": 0.02, "conduction_offset_eV": -0.53, "work_of_separation_J_per_m2": 0.24, "shortest_distance_across_A": 3.67, "interface_dipole_eV": 0.1, "alignment": "between types I and II, as the two valence edges are nearly level"}, "standard_errors": {}, "definitions": {"valence_offset_eV": "The film's valence edge less the substrate's.", "conduction_offset_eV": "The film's conduction edge less the substrate's.", "work_of_separation_J_per_m2": "The energy to part the interface into two relaxed slabs, with the film still strained.", "shortest_distance_across_A": "The shortest distance between an atom of the substrate and one of the film.", "interface_dipole_eV": "How far joining raises the film's levels against the substrate's, from where a common vacuum level puts them."}, "search": ["the learned potential PET-MAD, with D3's dispersion, relaxed 32 placings, and has a work of separation of 0.27 J/m² for this one", "MgAl₂Se₄ ends, before relaxing and in one cell of its face, in Se, Al at 1.1 Å", "MoSe₂ ends, before relaxing and in one cell of its face, in Se, Mo at 1.7 Å"], "other_endings": [], "bonding": "shortest distance across 3.67 Å (Se–Se, the film's atom first); contacts within 1.17 times their covalent radii and 0.7 Å of both atoms' shortest: none", "structure": {"cell_A": [[0.0, 6.71, 0.0], [-5.811, -3.355, 0.0], [0.0, 0.0, 64.0]], "symbols": "Se Al Se Mg Se Al Se Se Al Se Mg Se Al Se Se Al Se Mg Se Al Se Se Al Se Mg Se Al Se Se Al Se Mg Se Al Se Se Al Se Mg Se Al Se Se Mo Se Se Mo Se Se Mo Se Se Mo Se Se Mo Se Se Mo Se Se Mo Se Se Mo Se Se Mo Se Se Mo Se Se Mo Se Se Mo Se Se Mo Se Se Mo Se Se Mo Se Se Mo Se", "substrate_atoms": 42, "positions_from_the_learned_potential_A": [[-1.93, 1.1, 7.63], [-3.87, 2.22, 8.69], [-3.87, 2.24, 10.97], [-1.94, 1.12, 12.4], [-1.94, 3.36, 13.84], [-3.87, 0.0, 16.12], [-1.94, 1.12, 17.17], [-1.94, 3.36, 20.49], [-1.94, 1.12, 21.54], [-1.94, 1.12, 23.83], [-3.87, 0.0, 25.26], [-3.87, 2.23, 26.7], [-3.87, 2.23, 28.98], [-3.86, -0.01, 30.02], [-3.87, 4.46, 7.63], [-5.81, -1.13, 8.69], [-5.81, -1.12, 10.97], [-3.87, -2.24, 12.4], [-3.87, -0.0, 13.84], [-0.0, 0.0, 16.12], [-3.87, -2.24, 17.17], [-3.87, -0.0, 20.49], [-3.87, -2.24, 21.54], [-3.87, -2.24, 23.83], [0.0, 0.0, 25.26], [-5.81, -1.12, 26.7], [-5.81, -1.12, 28.98], [-0.01, 6.7, 30.03], [-5.81, 1.1, 7.63], [-1.93, 5.58, 8.69], [-1.94, 5.59, 10.97], [0.0, 4.47, 12.4], [-0.0, -0.0, 13.84], [-1.94, 3.36, 16.12], [-5.81, 1.12, 17.17], [-0.0, -0.0, 20.49], [0.0, 4.47, 21.54], [-5.81, 1.12, 23.83], [-1.94, 3.36, 25.26], [-1.94, 5.59, 26.68], [-1.93, 5.59, 28.97], [-1.94, 3.36, 30.02], [-0.92, 3.95, 56.37], [-1.89, -1.08, 54.73], [-0.92, 3.95, 53.1], [-1.89, -1.09, 49.84], [-0.92, 3.95, 48.2], [-1.89, -1.09, 46.55], [-0.92, 3.95, 43.31], [-1.89, -1.08, 41.66], [-0.92, 3.95, 40.02], [-1.88, -1.08, 36.77], [-0.92, 3.95, 35.13], [-1.88, -1.08, 33.49], [-0.92, 0.6, 56.37], [-1.89, 2.27, 54.73], [-0.92, 0.6, 53.1], [-1.89, 2.27, 49.84], [-0.92, 0.59, 48.2], [-1.89, 2.27, 46.55], [-0.92, 0.59, 43.31], [-1.89, 2.27, 41.66], [-0.92, 0.59, 40.02], [-1.88, 2.27, 36.77], [-0.91, 0.59, 35.13], [-1.88, 2.26, 33.5], [-3.83, 2.27, 56.37], [-4.79, -2.76, 54.73], [-3.83, 2.27, 53.1], [-4.79, -2.76, 49.84], [-3.83, 2.27, 48.2], [-4.79, -2.76, 46.55], [-3.83, 2.27, 43.31], [-4.79, -2.76, 41.66], [-3.83, 2.27, 40.02], [-4.78, -2.76, 36.77], [-3.82, 2.28, 35.14], [-4.78, -2.75, 33.49], [-3.83, -1.08, 56.37], [-4.79, 0.6, 54.73], [-3.83, -1.08, 53.1], [-4.79, 0.59, 49.84], [-3.83, -1.09, 48.2], [-4.79, 0.59, 46.55], [-3.83, -1.08, 43.31], [-4.79, 0.59, 41.66], [-3.83, -1.08, 40.02], [-4.79, 0.6, 36.77], [-3.82, -1.08, 35.13], [-4.8, 0.6, 33.5]], "relaxed_positions_A": [[-1.93, 1.1, 7.63], [-3.87, 2.22, 8.69], [-3.87, 2.24, 10.97], [-1.94, 1.12, 12.4], [-1.94, 3.36, 13.84], [-3.87, 0.0, 16.12], [-1.94, 1.12, 17.17], [-1.94, 3.36, 20.49], [-1.94, 1.12, 21.54], [-1.94, 1.12, 23.83], [-3.87, 0.0, 25.26], [-3.87, 2.24, 26.7], [-3.87, 2.24, 28.98], [-3.86, -0.01, 30.03], [-3.87, 4.46, 7.63], [-5.81, -1.13, 8.69], [-5.81, -1.12, 10.97], [-3.87, -2.24, 12.4], [-3.87, 0.0, 13.84], [0.0, 0.0, 16.12], [-3.87, -2.24, 17.17], [-3.87, 0.0, 20.49], [-3.87, -2.24, 21.54], [-3.87, -2.24, 23.83], [0.0, 0.0, 25.26], [-5.81, -1.12, 26.7], [-5.81, -1.12, 28.98], [-0.01, 6.7, 30.03], [-5.81, 1.1, 7.63], [-1.93, 5.58, 8.69], [-1.94, 5.59, 10.97], [0.0, 4.47, 12.4], [0.0, 0.0, 13.84], [-1.94, 3.36, 16.12], [-5.81, 1.12, 17.17], [0.0, 0.0, 20.49], [0.0, 4.47, 21.54], [-5.81, 1.12, 23.83], [-1.94, 3.36, 25.26], [-1.94, 5.59, 26.68], [-1.94, 5.59, 28.96], [-1.94, 3.36, 30.03], [-0.91, 3.95, 56.35], [-1.88, -1.08, 54.71], [-0.92, 3.95, 53.08], [-1.88, -1.08, 49.82], [-0.92, 3.95, 48.17], [-1.88, -1.08, 46.53], [-0.91, 3.95, 43.29], [-1.88, -1.08, 41.64], [-0.91, 3.95, 40.0], [-1.88, -1.08, 36.8], [-0.92, 3.95, 35.16], [-1.88, -1.08, 33.51], [-0.91, 0.6, 56.35], [-1.88, 2.28, 54.71], [-0.92, 0.6, 53.08], [-1.88, 2.27, 49.82], [-0.92, 0.59, 48.17], [-1.88, 2.27, 46.53], [-0.91, 0.6, 43.29], [-1.88, 2.27, 41.64], [-0.91, 0.6, 40.0], [-1.88, 2.27, 36.8], [-0.91, 0.59, 35.16], [-1.88, 2.26, 33.52], [-3.82, 2.28, 56.35], [-4.79, -2.76, 54.71], [-3.82, 2.28, 53.08], [-4.79, -2.76, 49.82], [-3.82, 2.27, 48.17], [-4.79, -2.76, 46.53], [-3.82, 2.27, 43.29], [-4.79, -2.76, 41.64], [-3.82, 2.27, 40.0], [-4.78, -2.75, 36.8], [-3.82, 2.28, 35.16], [-4.78, -2.75, 33.52], [-3.82, -1.08, 56.35], [-4.79, 0.6, 54.71], [-3.82, -1.08, 53.08], [-4.79, 0.59, 49.82], [-3.82, -1.08, 48.17], [-4.79, 0.59, 46.53], [-3.82, -1.08, 43.29], [-4.79, 0.6, 41.64], [-3.82, -1.08, 40.0], [-4.79, 0.6, 36.8], [-3.82, -1.07, 35.16], [-4.8, 0.6, 33.52]], "largest_force_eV_per_A": 0.022}, "run_times": ["structure search with the learned potential PET-MAD and D3 (90 atoms): 123 s on 16 vCPUs (AMD EPYC).", "r²SCAN+rVV10 potentials and edges of a bulk crystal in our DFT code, 2 runs (6 to 7 atoms): 5 to 10 s each on 16 vCPUs (AMD EPYC).", "HSE06 band edges of a bulk crystal in our DFT code, 2 runs (6 to 7 atoms): 9 to 10 s each on 16 vCPUs (AMD EPYC).", "r²SCAN+rVV10 relaxation of a slab in our DFT code, 3 runs (42 to 90 atoms): 40 to 351 s each on 16 vCPUs (AMD EPYC, Intel Xeon).", "r²SCAN+rVV10 single point of a slab in our DFT code, 3 runs (42 to 90 atoms): 52 to 190 s each on 16 vCPUs (Intel Xeon)."]}